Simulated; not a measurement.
{"formula": "TaMo9", "space_group": "P2_1/m", "property": "plasma frequency and Fermi velocity", "method": {"name": "r²SCAN", "program": "The DFT code and BoltzTraP2 26.3.1", "known_error": "In our tests on 28 metals, its plasma frequencies missed the measured ones by 13% in the median and were mostly too high, most of all in the magnets Fe and FeSn, at 1.7 and 2.6 times the measured."}, "notes": ["The sums over the Fermi surface are at 300 K, without spin–orbit coupling. The plasma frequency is Drude's, unscreened. All electrons are taken to have one mean free path λ, which isn't calculated. Correlations that make electrons heavier are left out."], "caution": "Some of these results are doubtful; see the notes after them.", "values": {"plasma_frequency_eV": 7.01, "rms_fermi_velocity_1e5_m_per_s": 7.69, "resistivity_times_mean_free_path_1e-16_ohm_m2": 8.09, "lowest_plasma_frequency_eV": 6.93, "highest_plasma_frequency_eV": 7.1, "resistivity_times_mean_free_path_along_best_axis_1e-16_ohm_m2": 7.74, "resistivity_times_mean_free_path_along_worst_axis_1e-16_ohm_m2": 8.32}, "structure": {"cell": {"a": 7.757, "b": 4.471, "c": 9.495, "beta": 105.81}, "sites": [["Ta", "2e", 0.0499, 0.25, 0.3996], ["Mo", "2e", 0.1538, 0.25, 0.7045], ["Mo", "2e", 0.251, 0.25, 0.9996], ["Mo", "2e", 0.3511, 0.25, 0.2973], ["Mo", "2e", 0.4506, 0.25, 0.6002], ["Mo", "2e", 0.551, 0.25, 0.9012], ["Mo", "2e", 0.6488, 0.25, 0.1994], ["Mo", "2e", 0.7445, 0.25, 0.4995], ["Mo", "2e", 0.8497, 0.25, 0.8016], ["Mo", "2e", 0.9495, 0.25, 0.0971]], "relaxed_in": "r²SCAN", "starting_structure": "a guess, made by putting other elements into another crystal's structure, and relaxing or resizing it with learned potentials"}, "ground_state": {"method": "r²SCAN", "program": "dft", "energy_above_hull_meV_per_atom": 3, "magnetic_order": "none"}, "notes_on_the_results": {"notes": ["The plasma frequency is 7.10 eV along b, 7.01 at 7° from the normal to the bc plane and 6.93 at 7° from c, with a root mean square of 7.01. On their own k-mesh, these sums have 0.50 states per eV and atom at the Fermi level.", "The resistivity times λ is 7.74 × 10⁻¹⁶ Ω m² at 5° from the normal to the ab plane, 8.25 along b and 8.32 at 5° from a, with a harmonic mean of 8.09.", "A check of the slopes at some points suggests that the interpolation makes the plasma frequency about 3% too low."]}, "run_times": {"this_property": ["r²SCAN single point with band energies, 31 runs (20 atoms, 144 k-points): from 20 s (bands at 74 k-points) to 3.0 min (bands at 660 k-points) on 16 vCPUs, summing to 38 min.", "BoltzTraP2, band interpolation and Boltzmann transport, 4 runs (20 atoms): from 7 s (11 bands, 74 irreducible k-points) to 17 s (11 bands, 1,320 irreducible k-points) on 4 vCPUs (AMD EPYC), summing to 44 s.", "BoltzTraP2, band interpolation and Boltzmann transport, 2 runs (20 atoms, 13 bands): 47 s (3,668 irreducible k-points) and 5.1 min (9,996 irreducible k-points) on 32 vCPUs (AMD EPYC).", "Together these used 13 vCPU-hours."]}}